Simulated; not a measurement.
{"material": "Pnnm CaBr₂(100) on I-42d ZnSnAs₂(110)", "family": "junctions of semiconductors and insulators", "design": {"substrate": "ZnSnAs2", "film": "CaBr2", "fit": 1}, "method": "One abrupt interface between two stoichiometric slabs in vacuum, at 0 K, with the film strained to the substrate. Indices are on the axes of each space group's standard setting. Each crystal was relaxed beforehand in r²SCAN+rVV10 in VASP. The learned potential PET-MAD ranked its faces and endings, and with D3 chose the arrangement, and but for magnetic metals and some other magnets set the film's thinning and inner displacements and each slab's far face, which DFT holds as they are. r²SCAN+rVV10 in our DFT code (PAW, 480 eV, dipole correction) relaxed up to 6 Å on each side of the interface, and the same atoms of each slab alone, for up to three pairs of endings. The values are those of the pair with the highest work of separation less the cost of its two cuts, which is the potential's less what the bare slabs gain in DFT. Band edges are those of the unstrained bulk crystals in HSE06, plus any spin–orbit shift from r²SCAN in VASP, lined up by the atoms' potentials in each slab's middle, and followed to the interface along any field there.", "check_against_measurements": {"summary": "The valence offsets were compared with published measurements on 103 pairs, whatever face was measured, and the conduction offsets on 40, many of them derived from measured gaps. They were 0.91 and 0.93 eV off (root mean square). Half of the valence offsets were within 0.38 eV, but 19 missed by over 1 eV, and the worst by 3.9 eV. Sorted afterwards, those with a face that is said to be made neutral by a partly filled plane, or with a warning of a field, did no better than predicting no change, and those with a gap of over 6 eV were about 1.2 eV off. The work and the dipole are unchecked. About a fifth of the library was added after this comparison: most of its magnets, ordered alloys and semimetals, every crystal of over 24 atoms, and those with Pr, Nd or a noble gas.", "properties": {"valence offset": {"bar": "missed, with a mean error in a change of 0.92 eV, against a bar of 0.35 and 1.76 for predicting no change", "least_change_taken_as_resolved": "0.95 eV"}, "conduction offset": {"bar": "missed, with a mean error in a change of 0.70 eV, against a bar of 0.35 and 1.42 for predicting no change", "least_change_taken_as_resolved": "0.95 eV"}}}, "warnings": ["Nothing tests whether the two crystals would react, or whether this interface could be grown. Other faces, endings or oxygen contents can give very different values."], "caution": "Some of these results are doubtful; see the notes after them.", "substrate": {"formula": "ZnSnAs2", "space_group": "I-42d", "lattice_lengths_A": [5.851, 5.851, 11.709], "face": "(110)", "cells_in_the_ending": 1, "outer_planes_before_relaxing": "ZnSnAs₂, ZnSnAs₂ at 2.2 Å", "hse06_gap_eV": 0.64, "r2scan_rvv10_gap_without_spin_orbit_coupling_eV": 0.35, "spin_orbit_coupling_included": true, "bare_ionisation_energy_eV": 5.12, "bare_electron_affinity_eV": 4.48}, "film": {"formula": "CaBr2", "space_group": "Pnnm", "lattice_lengths_A": [6.596, 6.896, 4.333], "face": "(100)", "cells_in_the_ending": 1, "outer_planes_before_relaxing": "Br, Ca at 1.5 Å, Br at 3.0 Å", "note": "The lattice lengths are the unstrained crystal's, and the bare levels the strained film's.", "hse06_gap_eV": 5.89, "r2scan_rvv10_gap_without_spin_orbit_coupling_eV": 5.06, "spin_orbit_coupling_included": true, "bare_ionisation_energy_eV": 8.58, "bare_electron_affinity_eV": 2.7}, "fit": "5 cells of CaBr₂(100) on 3 of ZnSnAs₂(110), with [01-1] along [1-10], in 145.3 Å² and 222 atoms; the film is strained by +2.2% and −4.8% in the plane and +1.7% along its normal", "values": {"valence_offset_eV": -2.64, "conduction_offset_eV": 2.6, "work_of_separation_J_per_m2": 0.46, "shortest_distance_across_A": 2.62, "interface_dipole_eV": 0.82, "alignment": "straddling (type I), with the lower conduction edge in ZnSnAs₂ and the higher valence edge in ZnSnAs₂"}, "standard_errors": {}, "definitions": {"valence_offset_eV": "The film's valence edge less the substrate's.", "conduction_offset_eV": "The film's conduction edge less the substrate's.", "work_of_separation_J_per_m2": "The energy to part the interface into two relaxed slabs, with the film still strained.", "shortest_distance_across_A": "The shortest distance between an atom of the substrate and one of the film.", "interface_dipole_eV": "How far joining raises the film's levels against the substrate's, from where a common vacuum level puts them."}, "search": ["the learned potential PET-MAD, with D3's dispersion, relaxed 32 placings, and has a work of separation of 0.44 J/m² for this one", "ZnSnAs₂ ends, before relaxing and in one cell of its face, in ZnSnAs₂, ZnSnAs₂ at 2.2 Å", "CaBr₂ ends, before relaxing and in one cell of its face, in Br, Ca at 1.5 Å, Br at 3.0 Å"], "other_endings": [], "bonding": "shortest distance across 2.62 Å (Br–Zn, the film's atom first); contacts within 1.17 times their covalent radii and 0.7 Å of both atoms' shortest: Br–Zn 1.4 per nm² at 2.62–2.64 Å, Br–Sn 2.1 per nm² at 2.64–2.72 Å, Ca–As 3.4 per nm² at 2.93–3.15 Å", "structure": {"cell_A": [[4.775, 6.757, 0.0], [-16.731, 6.757, 0.0], [0.0, 0.0, 56.0]], "symbols": "As Zn Sn As As Zn Sn As As Zn Sn As As Zn Sn As As Zn Sn As As Zn Sn As As Zn Sn As As Zn Sn As As Zn Sn As As Zn Sn As As Zn Sn As As Zn Sn As As Zn Sn As As Zn Sn As As Zn Sn As As Zn Sn As As Zn Sn As As Zn Sn As As Zn Sn As As Zn Sn As As Zn Sn As As Zn Sn As As Zn Sn As As Zn Sn As As Zn Sn As As Zn Sn As As Zn Sn As As Zn Sn As As Zn Sn As As Zn Sn As As Zn Sn As As Zn Sn As As Zn Sn As Br Ca Br Br Ca Br Br Ca Br Br Ca Br Br Ca Br Br Ca Br Br Ca Br Br Ca Br Br Ca Br Br Ca Br Br Ca Br Br Ca Br Br Ca Br Br Ca Br Br Ca Br Br Ca Br Br Ca Br Br Ca Br Br Ca Br Br Ca Br Br Ca Br Br Ca Br Br Ca Br Br Ca Br Br Ca Br Br Ca Br Br Ca Br Br Ca Br Br Ca Br Br Ca Br", "substrate_atoms": 132, "positions_from_the_learned_potential_A": [[-9.48, 4.08, 6.92], [-6.89, 9.85, 7.58], [-9.19, 6.59, 7.55], [-6.96, 7.55, 6.86], [-8.32, 11.08, 9.1], [-6.06, 6.8, 9.05], [-3.58, 10.11, 9.17], [-3.69, 7.49, 9.31], [-7.22, 7.52, 11.13], [-9.55, 6.75, 11.27], [-7.17, 10.14, 11.26], [-9.49, 4.29, 11.36], [-3.53, 7.68, 13.22], [-10.76, 10.14, 13.32], [-5.98, 6.76, 13.32], [-8.43, 10.9, 13.42], [-9.62, 4.14, 15.29], [-7.17, 10.14, 15.39], [-9.56, 6.76, 15.39], [-7.12, 7.68, 15.49], [-8.31, 11.06, 17.36], [-5.98, 6.76, 17.46], [-10.76, 10.14, 17.46], [-3.65, 7.52, 17.55], [-7.23, 7.52, 19.43], [-9.56, 6.76, 19.52], [-7.17, 10.14, 19.52], [-9.5, 4.3, 19.62], [-3.53, 7.68, 21.5], [-3.59, 10.14, 21.59], [-5.98, 6.76, 21.59], [-8.43, 10.9, 21.69], [-9.61, 4.13, 23.57], [-7.17, 10.14, 23.63], [-9.57, 6.75, 23.66], [-7.12, 7.7, 23.77], [-8.32, 11.12, 25.56], [-13.22, 6.81, 25.89], [-10.72, 10.08, 25.75], [-3.63, 7.5, 25.82], [-6.98, 7.47, 27.9], [-9.28, 6.71, 27.54], [-6.99, 9.99, 27.47], [-9.38, 4.25, 27.99], [-11.87, 10.83, 6.92], [-14.06, 9.85, 7.58], [-11.58, 13.34, 7.55], [-14.13, 7.55, 6.86], [1.25, 4.32, 9.1], [-13.23, 6.8, 9.05], [-10.75, 10.11, 9.17], [-10.86, 7.49, 9.31], [-14.39, 7.52, 11.13], [-11.95, 13.5, 11.27], [-14.34, 10.14, 11.26], [-11.88, 11.05, 11.36], [-10.7, 7.68, 13.22], [-1.2, 3.38, 13.32], [-13.15, 6.76, 13.32], [1.14, 4.14, 13.42], [-12.01, 10.9, 15.29], [2.39, 3.38, 15.39], [-0.0, 0.0, 15.39], [-14.29, 7.68, 15.49], [1.25, 4.3, 17.36], [-13.15, 6.76, 17.46], [-1.2, 3.38, 17.46], [-10.81, 7.52, 17.55], [-14.4, 7.52, 19.43], [-0.0, 0.0, 19.52], [2.39, 3.38, 19.52], [-11.9, 11.06, 19.62], [-10.7, 7.68, 21.5], [-10.76, 10.14, 21.59], [-13.15, 6.76, 21.59], [1.14, 4.14, 21.69], [-11.99, 10.88, 23.57], [-14.32, 10.13, 23.63], [-11.95, 13.5, 23.64], [-14.28, 7.68, 23.8], [1.24, 4.38, 25.52], [1.11, 6.82, 25.92], [-1.15, 3.35, 25.73], [-10.82, 7.47, 25.83], [-14.25, 7.47, 28.02], [-16.48, 6.69, 27.43], [-14.23, 9.97, 27.45], [-11.86, 11.01, 27.89], [-2.31, 4.08, 6.92], [-4.5, 3.09, 7.58], [-2.02, 6.59, 7.55], [0.21, 7.55, 6.86], [-5.92, 4.32, 9.1], [1.11, 6.8, 9.05], [-1.18, 3.35, 9.17], [-1.3, 0.74, 9.31], [-0.05, 7.52, 11.13], [-2.39, 6.75, 11.27], [-4.77, 3.39, 11.26], [-2.32, 4.29, 11.36], [-1.14, 0.92, 13.22], [-8.37, 3.38, 13.32], [1.19, 6.76, 13.32], [-6.03, 4.14, 13.42], [-2.45, 4.14, 15.29], [-4.78, 3.38, 15.39], [-2.39, 6.76, 15.39], [0.05, 7.68, 15.49], [-5.92, 4.3, 17.36], [1.19, 6.76, 17.46], [-8.37, 3.38, 17.46], [-1.25, 0.77, 17.55], [-0.06, 7.52, 19.43], [-2.39, 6.76, 19.52], [-4.78, 3.38, 19.52], [-2.34, 4.3, 19.62], [-1.14, 0.92, 21.5], [-1.2, 3.38, 21.59], [1.19, 6.76, 21.59], [-6.03, 4.14, 21.69], [-2.44, 4.13, 23.56], [-4.75, 3.35, 23.6], [-2.38, 6.75, 23.64], [0.07, 7.67, 23.8], [-5.96, 4.39, 25.46], [-5.99, 6.82, 25.78], [-3.56, 10.11, 25.75], [-1.29, 0.74, 25.76], [0.03, 7.54, 28.05], [-2.06, 6.53, 27.42], [-4.62, 3.25, 27.33], [-2.25, 4.14, 27.98], [-16.03, 7.25, 49.14], [3.32, 6.86, 47.39], [-11.28, 12.67, 45.65], [-1.17, 2.59, 45.92], [1.0, 3.45, 44.16], [3.17, 4.58, 42.62], [0.79, 1.21, 42.31], [3.37, 6.8, 40.79], [-11.25, 12.4, 39.26], [-1.21, 2.27, 38.96], [0.98, 3.42, 37.43], [3.17, 4.58, 35.91], [0.79, 1.21, 35.6], [3.39, 6.91, 34.08], [-11.11, 12.61, 32.28], [-1.1, 2.52, 32.4], [1.0, 1.57, 30.58], [1.1, 4.19, 29.46], [1.17, 7.25, 49.14], [-0.98, 6.86, 47.39], [1.15, 5.91, 45.65], [-5.47, 2.59, 45.92], [-3.3, 3.45, 44.16], [-1.13, 4.58, 42.62], [1.27, 7.96, 42.31], [-0.93, 6.8, 40.79], [1.18, 5.64, 39.26], [-5.52, 2.27, 38.96], [-3.32, 3.42, 37.43], [-1.13, 4.58, 35.91], [1.27, 7.96, 35.6], [-0.97, 6.74, 34.0], [1.28, 6.2, 32.29], [-1.06, 9.06, 32.25], [-3.4, 1.98, 30.63], [3.47, 7.17, 29.45], [-7.43, 7.25, 49.14], [-9.59, 6.86, 47.39], [-7.46, 5.91, 45.65], [-9.3, 9.35, 45.92], [-7.13, 10.21, 44.16], [-9.73, 4.58, 42.62], [-7.34, 7.96, 42.31], [-9.53, 6.8, 40.79], [-7.42, 5.64, 39.26], [-9.34, 9.02, 38.96], [-7.15, 10.18, 37.43], [-9.73, 4.58, 35.91], [-7.34, 7.96, 35.6], [-9.59, 6.8, 34.15], [-7.53, 5.79, 32.32], [-9.36, 9.29, 32.74], [-7.75, 8.22, 30.63], [-8.36, 10.9, 29.65], [-3.13, 7.25, 49.14], [-5.29, 6.86, 47.39], [-3.16, 5.91, 45.65], [-5.0, 9.35, 45.92], [-7.6, 3.45, 44.16], [-5.43, 4.58, 42.62], [-3.03, 7.96, 42.31], [-5.23, 6.8, 40.79], [-3.12, 5.64, 39.26], [-5.04, 9.02, 38.96], [-7.62, 3.42, 37.43], [-5.43, 4.58, 35.91], [-3.03, 7.96, 35.6], [-5.14, 6.8, 34.07], [-3.14, 5.65, 32.47], [-5.29, 8.93, 31.97], [-7.91, 3.43, 30.62], [-5.5, 4.52, 29.54], [-11.73, 7.25, 49.14], [-13.89, 6.86, 47.39], [-11.76, 5.91, 45.65], [-13.6, 9.35, 45.92], [-11.43, 10.21, 44.16], [-9.26, 11.34, 42.62], [-11.64, 7.96, 42.31], [-13.83, 6.8, 40.79], [-11.72, 5.64, 39.26], [-13.64, 9.02, 38.96], [-11.45, 10.18, 37.43], [-9.26, 11.34, 35.91], [-11.64, 7.96, 35.6], [-13.71, 6.8, 34.08], [-11.63, 5.58, 32.69], [-13.5, 9.12, 32.22], [-11.19, 10.02, 30.67], [-10.43, 7.44, 29.74]], "relaxed_positions_A": [[-9.48, 4.08, 6.92], [-6.89, 9.85, 7.58], [-9.19, 6.59, 7.55], [-6.96, 7.55, 6.86], [-8.32, 11.08, 9.1], [-6.06, 6.8, 9.05], [-3.58, 10.11, 9.17], [-3.69, 7.49, 9.31], [-7.22, 7.52, 11.13], [-9.55, 6.75, 11.27], [-7.17, 10.14, 11.26], [-9.49, 4.29, 11.36], [-3.53, 7.68, 13.22], [-10.76, 10.14, 13.32], [-5.98, 6.76, 13.32], [-8.43, 10.9, 13.42], [-9.62, 4.14, 15.29], [-7.17, 10.14, 15.39], [-9.56, 6.76, 15.39], [-7.12, 7.68, 15.49], [-8.31, 11.06, 17.36], [-5.98, 6.76, 17.46], [-10.76, 10.14, 17.46], [-3.65, 7.52, 17.55], [-7.23, 7.52, 19.43], [-9.56, 6.76, 19.52], [-7.17, 10.14, 19.52], [-9.5, 4.3, 19.62], [-3.53, 7.68, 21.5], [-3.59, 10.14, 21.59], [-5.98, 6.76, 21.59], [-8.43, 10.9, 21.69], [-9.61, 4.12, 23.58], [-7.17, 10.14, 23.63], [-9.57, 6.74, 23.65], [-7.12, 7.7, 23.76], [-8.31, 11.13, 25.57], [-13.22, 6.81, 25.9], [-10.71, 10.07, 25.76], [-3.63, 7.48, 25.82], [-6.96, 7.46, 27.93], [-9.25, 6.71, 27.53], [-6.99, 9.99, 27.47], [-9.38, 4.25, 27.98], [-11.87, 10.83, 6.92], [-14.06, 9.85, 7.58], [-11.58, 13.34, 7.55], [-14.13, 7.55, 6.86], [1.25, 4.32, 9.1], [-13.23, 6.8, 9.05], [-10.75, 10.11, 9.17], [-10.86, 7.49, 9.31], [-14.39, 7.52, 11.13], [-11.95, 13.5, 11.27], [-14.34, 10.14, 11.26], [-11.88, 11.05, 11.36], [-10.7, 7.68, 13.22], [-1.2, 3.38, 13.32], [-13.15, 6.76, 13.32], [1.14, 4.14, 13.42], [-12.01, 10.9, 15.29], [2.39, 3.38, 15.39], [0.0, 0.0, 15.39], [-14.29, 7.68, 15.49], [1.25, 4.3, 17.36], [-13.15, 6.76, 17.46], [-1.2, 3.38, 17.46], [-10.81, 7.52, 17.55], [-14.4, 7.52, 19.43], [0.0, 0.0, 19.52], [2.39, 3.38, 19.52], [-11.9, 11.06, 19.62], [-10.7, 7.68, 21.5], [-10.76, 10.14, 21.59], [-13.15, 6.76, 21.59], [1.14, 4.14, 21.69], [-11.98, 10.87, 23.59], [-14.32, 10.13, 23.62], [-11.95, 13.49, 23.64], [-14.28, 7.67, 23.8], [1.24, 4.38, 25.53], [1.1, 6.82, 25.95], [-1.15, 3.35, 25.75], [-10.82, 7.47, 25.83], [-14.24, 7.46, 28.04], [-16.46, 6.68, 27.42], [-14.22, 9.97, 27.45], [-11.86, 11.02, 27.9], [-2.31, 4.08, 6.92], [-4.5, 3.09, 7.58], [-2.02, 6.59, 7.55], [0.21, 7.55, 6.86], [-5.92, 4.32, 9.1], [1.11, 6.8, 9.05], [-1.18, 3.35, 9.17], [-1.3, 0.74, 9.31], [-0.05, 7.52, 11.13], [-2.39, 6.75, 11.27], [-4.77, 3.39, 11.26], [-2.32, 4.29, 11.36], [-1.14, 0.92, 13.22], [-8.37, 3.38, 13.32], [1.19, 6.76, 13.32], [-6.03, 4.14, 13.42], [-2.45, 4.14, 15.29], [-4.78, 3.38, 15.39], [-2.39, 6.76, 15.39], [0.05, 7.68, 15.49], [-5.92, 4.3, 17.36], [1.19, 6.76, 17.46], [-8.37, 3.38, 17.46], [-1.25, 0.77, 17.55], [-0.06, 7.52, 19.43], [-2.39, 6.76, 19.52], [-4.78, 3.38, 19.52], [-2.34, 4.3, 19.62], [-1.14, 0.92, 21.5], [-1.2, 3.38, 21.59], [1.19, 6.76, 21.59], [-6.03, 4.14, 21.69], [-2.43, 4.13, 23.58], [-4.75, 3.34, 23.59], [-2.37, 6.74, 23.64], [0.07, 7.66, 23.81], [-5.96, 4.39, 25.46], [-6.0, 6.82, 25.78], [-3.55, 10.11, 25.75], [-1.28, 0.74, 25.76], [0.02, 7.56, 28.07], [-2.06, 6.54, 27.42], [-4.62, 3.26, 27.33], [-2.26, 4.15, 27.99], [-16.04, 7.27, 49.14], [3.31, 6.88, 47.39], [-11.29, 12.68, 45.65], [-1.18, 2.61, 45.92], [1.0, 3.47, 44.16], [3.17, 4.6, 42.62], [0.79, 1.22, 42.31], [3.37, 6.82, 40.79], [-11.25, 12.42, 39.26], [-1.22, 2.28, 38.96], [0.98, 3.44, 37.43], [3.17, 4.6, 35.91], [0.79, 1.22, 35.6], [3.39, 6.91, 34.07], [-11.11, 12.61, 32.29], [-1.1, 2.54, 32.42], [0.99, 1.58, 30.57], [1.09, 4.2, 29.45], [1.17, 7.27, 49.14], [-0.99, 6.88, 47.39], [1.14, 5.93, 45.65], [-5.48, 2.61, 45.92], [-3.3, 3.47, 44.16], [-1.13, 4.6, 42.62], [1.26, 7.98, 42.31], [-0.93, 6.82, 40.79], [1.18, 5.66, 39.26], [-5.52, 2.28, 38.96], [-3.33, 3.44, 37.43], [-1.13, 4.6, 35.91], [1.26, 7.98, 35.6], [-0.97, 6.75, 34.0], [1.28, 6.18, 32.31], [-1.08, 9.05, 32.26], [-3.4, 1.99, 30.65], [3.46, 7.17, 29.47], [-7.43, 7.27, 49.14], [-9.59, 6.88, 47.39], [-7.46, 5.93, 45.65], [-9.31, 9.36, 45.92], [-7.13, 10.23, 44.16], [-9.74, 4.6, 42.62], [-7.34, 7.98, 42.31], [-9.53, 6.82, 40.79], [-7.43, 5.66, 39.26], [-9.35, 9.04, 38.96], [-7.15, 10.2, 37.43], [-9.74, 4.6, 35.91], [-7.34, 7.98, 35.6], [-9.59, 6.81, 34.14], [-7.53, 5.78, 32.33], [-9.36, 9.3, 32.76], [-7.77, 8.22, 30.64], [-8.35, 10.91, 29.64], [-3.13, 7.27, 49.14], [-5.29, 6.88, 47.39], [-3.16, 5.93, 45.65], [-5.0, 9.36, 45.92], [-7.61, 3.47, 44.16], [-5.43, 4.6, 42.62], [-3.04, 7.98, 42.31], [-5.23, 6.82, 40.79], [-3.12, 5.66, 39.26], [-5.04, 9.04, 38.96], [-7.63, 3.44, 37.43], [-5.43, 4.6, 35.91], [-3.04, 7.98, 35.6], [-5.16, 6.82, 34.06], [-3.15, 5.63, 32.51], [-5.28, 8.92, 31.96], [-7.91, 3.41, 30.59], [-5.5, 4.54, 29.55], [-11.74, 7.27, 49.14], [-13.89, 6.88, 47.39], [-11.76, 5.93, 45.65], [-13.61, 9.36, 45.92], [-11.43, 10.23, 44.16], [-9.26, 11.36, 42.62], [-11.64, 7.98, 42.31], [-13.83, 6.82, 40.79], [-11.73, 5.66, 39.26], [-13.65, 9.04, 38.96], [-11.45, 10.2, 37.43], [-9.26, 11.36, 35.91], [-11.64, 7.98, 35.6], [-13.72, 6.82, 34.07], [-11.64, 5.57, 32.71], [-13.5, 9.13, 32.21], [-11.19, 10.02, 30.67], [-10.44, 7.44, 29.75]], "largest_force_eV_per_A": 0.034}, "notes_on_the_results": {"known_limit": "The crystals have begun to react or mix, which the values include, where atoms have lost at least half of their shortest bonds to their own crystal and are bonded to the other: 1 Br of CaBr₂ (from Ca to Sn). Our DFT code often warns that a k-mesh, which is shifted off Γ, lacks the crystal's symmetry. For 107 bulk crystals with that warning, the HSE06 gaps were within 0.1 eV of VASP's. Its effect on the slabs is untested.", "warnings": ["The joined cell has rearranged, moving an atom of Br in CaBr₂ by 4.2 Å, and another search could end elsewhere."]}, "run_times": ["structure search with the learned potential PET-MAD and D3 (222 atoms): 977 s on 16 vCPUs (AMD EPYC).", "r²SCAN+rVV10 potentials and edges of a bulk crystal in our DFT code, 2 runs (6 to 8 atoms): 4 to 6 s each on 16 vCPUs (AMD EPYC).", "HSE06 band edges of a bulk crystal in our DFT code, 2 runs (6 to 8 atoms): 7 to 9 s each on 16 vCPUs (AMD EPYC).", "r²SCAN+rVV10 relaxation of a slab in our DFT code, 3 runs (90 to 222 atoms): 39 to 835 s each on 16 vCPUs (AMD EPYC, Intel Xeon).", "r²SCAN+rVV10 single point of a slab in our DFT code (222 atoms): 622 s on 60 vCPUs (AMD EPYC).", "r²SCAN+rVV10 single point of a slab in our DFT code, 2 runs (90 to 132 atoms): 113 to 213 s each on 16 vCPUs (AMD EPYC, Intel Xeon)."]}